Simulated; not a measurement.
{"reaction": "B(CH3)3 + HCOOH → B(CH3)2(OCHO) + CH4", "what": "Protolysis in the gas: the HCOO of HCOOH takes the place of CH3 on B, and that leaves with its H.", "about": "One reaction of two uncharged molecules in the gas. The first is a precursor for atomic layer or chemical vapour deposition, a fragment of one or the product of its earlier exchanges, and the other a co-reactant, etchant, by-product or radical that it may meet. Such reactions run where doses overlap, and are only analogues of those on a surface. The reaction was listed by rule, so the same pair may react faster in another way, and its molecules may never have been made. Each is taken as a monomer, though some, such as BH3 and many of Al's, dimerise. Formulas show which atoms are joined, and no multiple bonds.", "method": {"program": "PySCF 2.15.1, in Gaussian basis sets with density fitting. Elements beyond Kr have scalar-relativistic core potentials, and lighter ones no relativity.", "search": "The learned potential OrbMol-v2 searched each molecule's shapes, conformers and spins. It sought the path from random guesses with the bonds half made, and by drawing the free molecules together, and followed each saddle down on both sides. Isomers of one complex are taken to interconvert freely.", "structures": "The lowest few forms of each molecule and the lowest path's saddles were relaxed in ωB97X-D3(BJ), in def2-TZVP with def2-SVP on C and H. So were that path's intermediates, and the reactants' complex and the deepest one where the potential binds them by over 34 kJ/mol, in one whole spin. That functional also gave the harmonic vibrations (by finite differences), the dipoles, the Mayer bond orders and the Hirshfeld charges, whose free atoms are spherical, spin-restricted Hartree–Fock ones.", "energies": "Single points on those structures in def2-TZVPD, with no counterpoise correction. ωB97M-V is the main method, and each molecule has the spin that is lowest in it. Open shells are unrestricted, and so is a singlet saddle, pair's complex or molecule with a partly filled d shell, where ωB97X-D3(BJ) finds that lower. Those states were tested for stability only in that functional, from which the others start. The d⁰ molecules of Cr, Ru and Os were tested too, unless a doubt says otherwise, but are taken as open shells only where all four functionals prefer that by 8 kJ/mol or more, since exact exchange favours it. Other singlet molecules are restricted and untested. r²SCAN has no exact exchange, and usually puts barriers too low. Spin–orbit coupling is left out, but for the levels of free O, OH and halogen atoms, which are from separate first-order PBE0 runs in our DFT code.", "CCSD(T)": "On restricted Hartree–Fock orbitals with a frozen core, in def2-TZVPP, plus MP2's change on going to def2-QZVPP. It isn't extrapolated to a complete basis. Transition metals' outer s and p shells, and the d shells of Ga to Br and In to I, are correlated in these valence bases with no counterpoise correction, which overbinds their saddles and complexes (by up to 26 kJ/mol, or 39%, in a few tests in MP2).", "thermal_terms": "Ideal gases at 1 bar, of rigid rotors with unscaled harmonic vibrations, each in one conformer. The entropy of modes under about 100 cm⁻¹ is damped by Grimme's formula. All the methods share these terms.", "rates": "Transition-state theory from the free reactants over each saddle, with Eckart's tunnelling. That is in series with their meeting, as hard spheres 5 Å across, and with the products' parting, by detailed balance with such a meeting (or for a single product, with its falling apart at kT/h). They're forward rates, in the limit of high pressure, with any complex in a steady state. An error of 10 kJ/mol changes one eightfold at 300 °C. The shared entropies' error can be tenfold too, and isn't in the spread."}, "known_errors": ["Against measurements on small molecules, ωB97M-V missed three of our five marks. Its reaction enthalpies are off by 7 kJ/mol on average (8%) in 27 cases with no transition metal, which passed, and by 20 (24%) in 14 with one, which missed. Its 16 rates of abstraction are off threefold on average, which passed. Its 12 other rates are off twentyfold, and their changes between like cases by 106%, which missed. The worst are its only two of transition metals: Ti(NMe2)4 with NH3 is ten million times too slow, for no known reason, and Fe(CO)4 with H2, which changes spin, 20,000 times too fast. Its 20 activation energies are off by 7 kJ/mol (42%), which missed. In that order CCSD(T), which lacks that Ti case, is off by 6%, 16%, elevenfold, eightfold and 21%. Four more cases have no calculated rate. Nearly all the rates are of silanes and germanes, and none is of Mo, W, Ru, Rh or Ir, nor of an exchange between centres, a silylation, an addition to an oxo or a transfer of O.", "In 47 random cases with a rate, most of them small, a separate search from other random starts gave one over ten times higher in 1 (2%), by 300,000 times, and over ten times lower in 2.", "DFT refines only the potential's lowest saddle for a stage, unless that fails. "], "molecules": {"B(CH3)3": {"spin": "singlet", "reacting_bonds": ["B–C 1.58 Å, order 1.19"], "charges_e": ["B +0.20"], "dipole_D": 0.02, "symmetry_number": 6}, "HCOOH": {"spin": "singlet", "reacting_bonds": ["H–O 0.97 Å, order 0.95"], "dipole_D": 1.52, "symmetry_number": 1}, "B(CH3)2(OCHO)": {"spin": "singlet", "reacting_bonds": ["B–O 1.40 Å, order 1.14; summed over that group's 2 donor atoms, 1.18"], "charges_e": ["B +0.25"], "dipole_D": 1.78, "symmetry_number": 1}, "CH4": {"spin": "singlet", "reacting_bonds": ["H–C 1.10 Å, order 1.00"], "dipole_D": 0.0, "symmetry_number": 12}}, "reaction_enthalpy_at_298_K_kJ_mol": {"ωB97M-V": -110.1, "PW6B95-D3(BJ)": -113.7, "PBE0-D3(BJ)": -104.0, "r²SCAN-D4": -110.3, "CCSD(T)": -112.0, "range": "9.7 kJ/mol, 9% of their mean size", "signs": "agree"}, "of_which_zero_point_kJ_mol": -0.5, "reaction_entropy_at_298_K_J_mol_K": -20.3, "ωB97M-V_reaction_free_energy_at_1_bar_kJ_mol": {"100 °C": -102.8, "200 °C": -101.1, "300 °C": -99.4, "400 °C": -97.8}, "paths": [{"whole_spin": "singlet", "tries": 192, "path": "The lowest found. A lower one may exist.", "stages": [{"saddle_between": "the reactants' complex and the products' complex, by descents on the potential, whose saddle is like this one", "imaginary_mode_cm-1": "1230i", "enthalpy_over_the_free_reactants_at_298_K_kJ_mol": {"ωB97M-V": 34.5, "PW6B95-D3(BJ)": 34.9, "PBE0-D3(BJ)": 22.6, "r²SCAN-D4": 16.8, "CCSD(T)": 35.6, "range": "18.8 kJ/mol, 65% of their mean size", "signs": "agree"}, "of_which_zero_point_kJ_mol": 2.7, "entropy_at_298_K_J_mol_K": -194.3, "parting": ["B–C 1.82 Å, order 0.73", "H–O 1.27 Å, order 0.41"], "forming": ["B–O 1.58 Å, order 0.79; summed over that group's 2 donor atoms, 0.82", "H–C 1.36 Å, order 0.44"], "charge_on_the_first_reactants_atoms_e": -0.09, "structure_Å": "C 0.00 0.00 0.00; H 1.00 -0.05 0.47; H -0.47 -0.99 0.12; H -0.60 0.72 0.58; B 0.09 0.37 -1.55; C 0.78 2.05 -1.58; H 1.67 1.67 -1.08; H 0.21 2.70 -0.88; H 1.20 2.70 -2.37; C 0.97 -0.59 -2.50; H 0.99 -0.29 -3.56; H 0.58 -1.62 -2.45; H 2.01 -0.62 -2.15; O -1.40 0.34 -2.07; C -1.67 1.04 -3.09; H -2.69 0.95 -3.52; O -0.84 1.83 -3.60; H 0.03 1.80 -2.68"}]}], "rates": {"°C": [100, 200, 300, 400], "log10_rate_constant_cm3_per_molecule_and_s": {"ωB97M-V": [-20.8, -19.7, -18.9, -18.3], "PW6B95-D3(BJ)": [-20.9, -19.7, -18.9, -18.3], "PBE0-D3(BJ)": [-19.2, -18.4, -17.8, -17.3], "r²SCAN-D4": [-18.4, -17.8, -17.3, -16.9], "CCSD(T)": [-21.0, -19.8, -19.0, -18.3], "range": [2.6, 2.0, 1.7, 1.4]}, "ωB97M-V_log10_chance_per_collision": [-11.5, -10.4, -9.6, -9.0], "ωB97M-V_limited_at_300_°C_by": "a saddle", "ωB97M-V_tunnelling_factor_at_the_highest_saddle": [2.9, 1.9, 1.5, 1.4]}, "run_times": ["search over shapes, conformers and spins, with the learned potential OrbMol-v2, 4 runs (5 to 13 atoms): 9 to 73 s each on 4 vCPUs (AMD EPYC, Intel Xeon).", "ωB97X-D3(BJ) relaxations and vibrations, and single points in four functionals, in PySCF, 3 runs (5 to 13 atoms): 15 to 238 s each on 4 vCPUs (AMD EPYC).", "ωB97X-D3(BJ) relaxations and vibrations, and single points in four functionals, in PySCF (13 atoms): 204 s on 8 vCPUs (AMD EPYC).", "search for a reaction's path, with the learned potential OrbMol-v2, 2 runs (18 atoms): 426 to 1,247 s each on 16 vCPUs (AMD EPYC).", "ωB97X-D3(BJ) saddle search and vibrations, and single points in four functionals, in PySCF (18 atoms): 669 s on 8 vCPUs (Intel Xeon).", "CCSD(T) in a triple-zeta basis, and MP2 in that and a quadruple-zeta one, in PySCF, 2 runs (13 to 18 atoms): 1,147 to 2,436 s each on 16 vCPUs (AMD EPYC).", "CCSD(T) in a triple-zeta basis, and MP2 in that and a quadruple-zeta one, in PySCF (13 atoms): 343 s on 8 vCPUs (AMD EPYC).", "CCSD(T) in a triple-zeta basis, and MP2 in that and a quadruple-zeta one, in PySCF, 2 runs (5 atoms): 7 to 26 s each on 4 vCPUs (AMD EPYC)."]}